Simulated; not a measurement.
{"series": "Adsorption of SiMe3Cl on α-Al₂O₃(0001)", "what_changes": "how the surface is ended", "about": "These values are gathered from the members' own records, and the series may have further members that aren't given here. A pair of members is compared in the methods that have both. The methods disagree on it if two put it in opposite orders, each by more than any stated margin, and it's otherwise too close to tell if one is within that margin. Signs are counted likewise. A percentage is null where the mean size is within the margin. Agreement between methods doesn't show that they're right.", "quantities": [{"quantity": "adsorption energy, in eV", "methods_and_checks": ["Plane-wave PAW DFT, with one adsorbate in a periodic slab's cell. A learned potential proposed the poses, r²SCAN+rVV10 relaxed the best, and the other functionals took its lowest structure, which they relaxed again on metals and left as it was elsewhere, so another form may be lower in them. Each value is for the lowest structure found in which the adsorbate stays whole, counted from the clean slab and the free adsorbate, and is negative for binding. A member that reacted in every start, or in effect in its lowest structure, is missing. Reactions weren't searched for and no barrier was calculated, so a member with no remark on a lower product may be only metastable too. Members can also differ in their cell, as each one's coverage shows, and unlike surfaces in their slab's thickness and in how fully they're ended."], "members": [{"member": "bare α-Al₂O₃(0001)", "note": "0.7 per nm²; Cl bonded to the surface's Al at 2.36 Å; the search also met a lower product of a reaction, at -2.12 eV in r²SCAN+rVV10; its class is unchecked against measurements", "r²SCAN+rVV10": -1.13, "rev-vdW-DF2": -1.01, "RPBE-D3": -1.07, "HSE06-D3": -1.31, "ωB97M-V": -1.15}, {"member": "chlorinated α-Al₂O₃(0001), with 5.1 terminal Cl and 5.1 bridging OH per nm²", "note": "0.7 per nm²; hydrogen-bonded; its class is unchecked against measurements", "r²SCAN+rVV10": -0.37, "rev-vdW-DF2": -0.32, "RPBE-D3": -0.27, "HSE06-D3": -0.47, "ωB97M-V": -0.45}, {"member": "fluorinated α-Al₂O₃(0001), with 15.3 bridging F per nm²", "note": "0.7 per nm²; no bond to the surface; its class is unchecked against measurements", "r²SCAN+rVV10": -0.32, "rev-vdW-DF2": -0.29, "RPBE-D3": -0.34, "HSE06-D3": -0.43, "ωB97M-V": -0.36}, {"member": "fluorinated α-Al₂O₃(0001), with 5.1 terminal F and 5.1 bridging F per nm²", "note": "0.7 per nm²; Cl bonded to the surface's Al at 2.37 Å; its class is unchecked against measurements", "r²SCAN+rVV10": -0.85, "rev-vdW-DF2": -0.71, "RPBE-D3": -0.63, "HSE06-D3": -0.86, "ωB97M-V": -0.87}, {"member": "hydroxylated α-Al₂O₃(0001), with 15.3 bridging OH per nm²", "note": "0.7 per nm²; hydrogen-bonded; its class is unchecked against measurements", "r²SCAN+rVV10": -0.54, "rev-vdW-DF2": -0.49, "RPBE-D3": -0.59, "HSE06-D3": -0.64, "ωB97M-V": -0.57}, {"member": "hydroxylated α-Al₂O₃(0001), with 5.1 terminal OH and 5.1 bridging OH per nm²", "note": "0.7 per nm²; no bond to the surface; the search also met a lower product of a reaction, at -1.57 eV in r²SCAN+rVV10; its class is unchecked against measurements", "r²SCAN+rVV10": -0.46, "rev-vdW-DF2": -0.38, "RPBE-D3": -0.45, "HSE06-D3": -0.51, "ωB97M-V": -0.45}], "agreement": {"margin": 0.05, "all methods": {"on_each_member's_sign": {"agree": 6, "disagree": 0}, "on_each_pair's_order": {"agree": 12, "disagree": 1, "too_close_to_tell": 2}}, "rev-vdW-DF2 against r²SCAN+rVV10": {"on_each_member's_sign": {"agree": 6, "disagree": 0}, "on_each_pair's_order": {"agree": 14, "disagree": 0, "too_close_to_tell": 1}, "mean_difference": 0.0783, "mean_absolute_difference_as_percent_of_the_mean_size": 12.8, "mean_absolute_difference_in_changes_between_members_as_percent_of_their_mean_size": 14.2}, "RPBE-D3 against r²SCAN+rVV10": {"on_each_member's_sign": {"agree": 6, "disagree": 0}, "on_each_pair's_order": {"agree": 13, "disagree": 0, "too_close_to_tell": 2}, "mean_difference": 0.0533, "mean_absolute_difference_as_percent_of_the_mean_size": 12.5, "mean_absolute_difference_in_changes_between_members_as_percent_of_their_mean_size": 31.6}, "HSE06-D3 against r²SCAN+rVV10": {"on_each_member's_sign": {"agree": 6, "disagree": 0}, "on_each_pair's_order": {"agree": 13, "disagree": 0, "too_close_to_tell": 2}, "mean_difference": -0.0917, "mean_absolute_difference_as_percent_of_the_mean_size": 15.0, "mean_absolute_difference_in_changes_between_members_as_percent_of_their_mean_size": 18.5}, "ωB97M-V against r²SCAN+rVV10": {"on_each_member's_sign": {"agree": 6, "disagree": 0}, "on_each_pair's_order": {"agree": 13, "disagree": 0, "too_close_to_tell": 2}, "mean_difference": -0.03, "mean_absolute_difference_as_percent_of_the_mean_size": 5.4, "mean_absolute_difference_in_changes_between_members_as_percent_of_their_mean_size": 9.3}}}]}